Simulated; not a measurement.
{"formula": "Ba5H(BO3)3", "space_group": "C222_1", "property": "Bader charges", "method": {"name": "r²SCAN, with Bader's analysis of the density", "program": "our DFT code", "known_error": "In our tests on over 100 crystals, our DFT code's and VASP's mean charges of an element differed by 0.01 e in the median, and by about 0.3 e at most, in perchlorates, where our DFT code's match a calculation with all the electrons."}, "notes": ["A Bader charge is not an oxidation state: in a salt it's usually smaller, and in an alloy it also counts how the atoms share the space.", "Our own script averages the atoms' charges, and gives any maximum of the density on a bond between two like atoms of a non-metal or metalloid to those atoms.", "The remaining notes are on the crystal's structure and ground state.", "The gap in r²SCAN is typically 20 to 30% too narrow, by our tests."], "values": {"mean_charges_e": {"Ba": 1.6, "H": -0.74, "B": 2.38, "O": -1.6}, "mean_basin_volumes_Å3": {"Ba": 25.0, "H": 17.8, "B": 1.8, "O": 16.6}}, "structure": {"cell": {"a": 10.403, "b": 14.939, "c": 7.676}, "sites": [["Ba", "4a", 0.233, 0, 0], ["Ba", "4b", 0, 0.3645, 0.25], ["Ba", "4b", 0, 0.6432, 0.25], ["Ba", "8c", 0.1263, 0.125, 0.5411], ["H", "4b", 0, 0.0368, 0.25], ["B", "4a", 0.6322, 0, 0], ["B", "8c", 0.1989, 0.2112, 0.966], ["O", "4a", 0.4985, 0, 0], ["O", "8c", 0.1217, 0.1506, 0.8796], ["O", "8c", 0.1497, 0.2937, 0.0129], ["O", "8c", 0.174, 0.3101, 0.5041], ["O", "8c", 0.1976, 0.4968, 0.8438]], "relaxed_in": "r²SCAN", "starting_structure": "a guess, made by putting other elements into another crystal's structure, and relaxing or resizing it with learned potentials"}, "ground_state": {"method": "r²SCAN", "program": "our DFT code", "energy_above_hull_meV_per_atom": 0, "magnetic_order": "none"}, "run_times": {"this_property": ["Our DFT code, r²SCAN single point with Bader charges (36 atoms, 72 k-points): 31 s on 16 vCPUs (Intel Xeon)."]}}